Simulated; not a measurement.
{"series": "Thermal ALD from Ir(CH2CHCH2)3 and O3 and then H2", "what_changes": "the film or its face", "about": "These values are gathered from the members' own records, and the series may have further members that aren't given here. A pair of members is compared in the methods that have both. The methods disagree on it if two put it in opposite orders, each by more than any stated margin, and it's otherwise too close to tell if one is within that margin. Signs are counted likewise. A percentage is null where the mean size is within the margin. Agreement between methods doesn't show that they're right.", "quantities": [{"quantity": "the lowest temperature at which the film grows, limited or not, in K", "methods_and_checks": ["Our own mean-field simulations of thermal ALD on one face of the film, every 25 °C from 50 to 650 °C, with rate constants from plane-wave DFT: rev-vdW-DF2's structures and vibrations, and each functional's single points. Doses are 10 Pa of the precursor for 2 s and 100 Pa of each co-reactant for 10 s. optB88-vdW is close kin to rev-vdW-DF2, and RPBE has no dispersion, which can give a molecule a false barrier to landing. The model has only the film's own surface and buries free carbon only where a quantity says so, so it can miss the decomposition that ends a real window. It assumes that by-products never return, so that an uphill cycle can run, that a dose of Si or B limits itself, and that just one layer of a compound film can react in a cycle, and mixes freely. It also assumes that H and a co-reactant's own species don't crowd the precursor's, though in DFT's layers they do. Many windows rest on that, so a note gives rev-vdW-DF2's value with shared crowding where it differs. Each cycle has its own list of steps, whose choice can change a carbon-bearing precursor's growth hundreds of times, and decide whether there is any. A full layer can jam, since a step's products need their whole size in it, which can give a false lack of growth. Growth can be very sensitive to those sizes: making one residue 7% smaller cut one cycle's a hundredfold, and giving fragments that differ only in H their own sizes, in place of one, moved some onsets by over 200 K, in several functionals alike. Growth counts as the film's where it's near its composition, the precursor doesn't go on depositing with its residues, and no one foreign solid stays favoured, with over one atom a nm² of its foreign elements on the face, through all the doses (in unlimited growth, the precursor's) of the last cycle, or of most of the last ones where they swing. One usually is after some dose, so a real film may be impure. Growth doesn't count as self-limited where a longer dose of the precursor, or of a co-reactant with Al or Zn, was found to raise the deposit steeply, to several layers. All four functionals put every checked deposition from a halide, a carbonyl or RuO4 too far uphill, by about half of its enthalpy's mean size, so a lack of growth, or etching, may be false even where they agree. This model missed our pass mark against published processes (70% of each outcome right, and temperatures within 50 K, better than guessing their median and 75% in order). So did an earlier version, whose cases guided its changes. It ran at its own doses, on flat faces, and is fitted to no case, but wasn't built blind to any. Growth counted, self-limited or not, at any temperature that the paper tried, unless one foreign solid stayed favoured. The figures are rev-vdW-DF2's. Its new cases are too few for a pass. Of 6 processes that grew the metal, it grew it in 3, but all of those are just old cases with one more dose. In 6 that grew an oxide or a nitride, it grew no metal, but nothing else either. For 7 precursors, its temperatures of decomposition were a mean 219 K from the published ones (42% of the absolute temperature; +162 K with its sign), or 120 K (23%; +40 K) if their carbon can become graphite, against 85 K for guessing their median. Many of the published ones are only upper bounds, and one is disputed. On the old cases, which are no test of the changes, it grew the metal in 19 of the 24 that did (RPBE in 4, and rev-vdW-DF2 in 2 if every adsorbate crowds every other), and wrongly in 3 of the 11 that didn't. It was off by 78 K (16%; +58 K) in 18 lowest reported temperatures of growth, against 47 K for guessing, and by 267 K (50%; +255 K) in 8 of decomposition, or 126 K (24%; +37 K) with graphite, against 86 K. Temperatures outside 50 to 650 °C count as those ends, and without graphite 9 of the 15 precursors didn't decompose below 650 °C. Most of the processes that grew the metal burn the ligands of Ru, Rh or Ir, and none confirms the model's growth from a chloride, or of a silicide or an aluminide. The model also missed our pass mark on published processes for Co, Cu, Ni, Pt, W and four nitrides, with no silicide or aluminide among them. They were listed beforehand, but the model was then changed after runs on closely related cycles, and a few weren't calculated. In rev-vdW-DF2 it grew the metal in 13 of 15 that did (7 if every adsorbate crowds every other, and 4 in RPBE), though two of those were only a Cu precursor's own decomposition. The count stayed at 13 until more of nitrogen's steps were added, which made it 14, but that came after these results had been seen, so the gain is no test. It grew the metal in just 2 of 12 more that had been set aside as poorer tests. It grew a conducting nitride in 2 of 10 that did, and only from 450 °C. Of 28 that gave an oxide, another nitride or nothing, it wrongly grew the conductor in 11 (4 with that crowding), and nothing in 14. With O₂ or O₃ as the only co-reactant, all 12 processes of Co, Cu, Ni and W really gave oxides, but it gave the metal in 7. It was off by a mean 122 K (23% of the absolute temperature; +89 K with its sign) in 11 lowest reported temperatures of growth, most of all on the nitrides, against 79 K for guessing their median. In 11 temperatures of decomposition, many only bounds and none on Cu or Ni, it was off by 264 K (51%; +264 K), or 135 K (26%; +84 K) with graphite, against 66 K. Those figures count as 650 °C the 2 that didn't grow below that, and the 7 that didn't decompose (1 with graphite)."], "members": [{"member": "Ir(100)", "note": "None up to 923 K in RPBE. With shared crowding, 448 K. At 225 °C rev-vdW-DF2 favours solid C after Ir(CH2CHCH2)3, by 1.26 eV an atom; and IrO2 after O3, by 0.49 eV an atom. The model keeps such atoms on top, for another dose to remove, so a real film may be less pure, or that solid. The precursor's carbon has no sink in the model's main runs, so any that stays shuts the face, and limits the growth by assumption. A lack of deposition by the precursor alone, or a window's upper end, is therefore no sign that it's stable. In the other limit, if its carbon can also become graphite with no barrier, which may be too easy, the precursor alone first goes on depositing at 150 °C in rev-vdW-DF2. Only bare C atoms and chains become graphite, so any other fragments can jam the face, and delay that by over 100 K. IrO2 or IrO3 leaves as fast as its vapour pressure in the model allows at 325 to 650 °C in rev-vdW-DF2; 500 to 650 °C in r²SCAN+rVV10; 350 to 650 °C in optB88-vdW. That rate is an upper bound, and the pressure can be several powers of ten off, so any etching, onset or end of growth there is unsure. At 100 °C in rev-vdW-DF2; 100 °C in r²SCAN+rVV10 the cycles don't settle, but swing, and their mean is given. Such swings need the model's uniform layer, and may not be real. Up to 400 °C the film is etched as IrO3 in only some functionals (375 to 400 °C in rev-vdW-DF2; 400 °C in optB88-vdW; 50 to 400 °C in RPBE), so that may be their error. At 50 °C that gas's vapour pressure is about 1e-21 Pa in rev-vdW-DF2, 1e-30 Pa in r²SCAN+rVV10, 1e-22 Pa in optB88-vdW and 1e2 Pa in RPBE.", "rev-vdW-DF2": 373.0, "r²SCAN+rVV10": 373.0, "optB88-vdW": 398.0}, {"member": "Ir(111)", "note": "None up to 923 K in RPBE. Perhaps lower in optB88-vdW. With shared crowding, 498 K. At 250 °C rev-vdW-DF2 favours solid C after Ir(CH2CHCH2)3, by 1.07 eV an atom; and IrO2 after O3, by 1.05 eV an atom. The model keeps such atoms on top, for another dose to remove, so a real film may be less pure, or that solid. As the precursor lands, a ligand already lets go of much of its hold on the metal, so its binding includes that, and its first barriers aren't those of the whole molecule. Whether a search finds such a form is partly chance, and can make similar precursors' binding differ by over 2 eV. The precursor's carbon has no sink in the model's main runs, so any that stays shuts the face, and limits the growth by assumption. A lack of deposition by the precursor alone, or a window's upper end, is therefore no sign that it's stable. In the other limit, if its carbon can also become graphite with no barrier, which may be too easy, the precursor alone first goes on depositing at 200 °C in rev-vdW-DF2. Only bare C atoms and chains become graphite, so any other fragments can jam the face, and delay that by over 100 K. IrO2 or IrO3 leaves as fast as its vapour pressure in the model allows at 325 to 350 and 425 to 650 °C in rev-vdW-DF2; 500 to 650 °C in r²SCAN+rVV10; 325 to 650 °C in optB88-vdW. That rate is an upper bound, and the pressure can be several powers of ten off, so any etching, onset or end of growth there is unsure. Up to 400 °C the film is etched as IrO3 in only some functionals (400 °C in rev-vdW-DF2; 400 °C in optB88-vdW; 50 to 400 °C in RPBE), so that may be their error. At 50 °C that gas's vapour pressure is about 1e-21 Pa in rev-vdW-DF2, 1e-30 Pa in r²SCAN+rVV10, 1e-22 Pa in optB88-vdW and 1e2 Pa in RPBE.", "rev-vdW-DF2": 373.0, "r²SCAN+rVV10": 373.0, "optB88-vdW": 323.0}, {"member": "Ir(211)", "note": "None up to 923 K in RPBE. With shared crowding, none. The cycles already deposit from 323 K in rev-vdW-DF2 (solid C), 323 K in r²SCAN+rVV10 (solid C) and 323 K in optB88-vdW (solid C), and only the favouring of that solid keeps this from counting. How much of it would form wasn't calculated. At 300 °C rev-vdW-DF2 favours solid C after Ir(CH2CHCH2)3, by 1.25 eV an atom; and IrO2 after O3, by 1.06 eV an atom. The model keeps such atoms on top, for another dose to remove, so a real film may be less pure, or that solid. In the model all sites are alike, and each fragment and top has the best place that was found, so on this face every site can act as the step's edge, and the terraces have no paths of their own. As the precursor lands, a ligand already lets go of much of its hold on the metal, so its binding includes that, and its first barriers aren't those of the whole molecule. Whether a search finds such a form is partly chance, and can make similar precursors' binding differ by over 2 eV. The precursor's carbon has no sink in the model's main runs, so any that stays shuts the face, and limits the growth by assumption. A lack of deposition by the precursor alone, or a window's upper end, is therefore no sign that it's stable. In the other limit, if its carbon can also become graphite with no barrier, which may be too easy, the precursor alone first goes on depositing at 50 °C in rev-vdW-DF2. Only bare C atoms and chains become graphite, so any other fragments can jam the face, and delay that by over 100 K. IrO2 or IrO3 leaves as fast as its vapour pressure in the model allows at 325 and 400 to 650 °C in rev-vdW-DF2; 500 to 650 °C in r²SCAN+rVV10; 325 to 650 °C in optB88-vdW; 75 °C in RPBE. That rate is an upper bound, and the pressure can be several powers of ten off, so any etching, onset or end of growth there is unsure. Growth counts as self-limited at 300 °C in rev-vdW-DF2; 350 °C in r²SCAN+rVV10; 300 °C in optB88-vdW, though it's unlimited at a lower temperature. Only thresholds tell the two apart, so it may still rise in step with the dose. Up to 400 °C the film is etched as IrO3 in only some functionals (50 to 400 °C in RPBE), so that may be their error. At 50 °C that gas's vapour pressure is about 1e-21 Pa in rev-vdW-DF2, 1e-30 Pa in r²SCAN+rVV10, 1e-22 Pa in optB88-vdW and 1e2 Pa in RPBE.", "rev-vdW-DF2": 573.0, "r²SCAN+rVV10": 623.0, "optB88-vdW": 373.0}], "agreement": {"margin": 25.0, "all methods": {"on_each_member's_sign": {"agree": 3, "disagree": 0}, "on_each_pair's_order": {"agree": 1, "disagree": 0, "too_close_to_tell": 2}}, "r²SCAN+rVV10 against rev-vdW-DF2": {"on_each_member's_sign": {"agree": 3, "disagree": 0}, "on_each_pair's_order": {"agree": 2, "disagree": 0, "too_close_to_tell": 1}, "mean_difference": 16.7, "mean_absolute_difference_as_percent_of_the_mean_size": 3.8, "mean_absolute_difference_in_changes_between_members_as_percent_of_their_mean_size": 25.0}, "optB88-vdW against rev-vdW-DF2": {"on_each_member's_sign": {"agree": 3, "disagree": 0}, "on_each_pair's_order": {"agree": 1, "disagree": 0, "too_close_to_tell": 2}, "mean_difference": -75.0, "mean_absolute_difference_as_percent_of_the_mean_size": 20.8, "mean_absolute_difference_in_changes_between_members_as_percent_of_their_mean_size": 112.5}}}, {"quantity": "the lowest temperature at which the precursor by itself goes on depositing its metal, or a carbide, nitride, oxide or phosphide of it, in K", "methods_and_checks": ["Our own mean-field simulations of thermal ALD on one face of the film, every 25 °C from 50 to 650 °C, with rate constants from plane-wave DFT: rev-vdW-DF2's structures and vibrations, and each functional's single points. Doses are 10 Pa of the precursor for 2 s and 100 Pa of each co-reactant for 10 s. optB88-vdW is close kin to rev-vdW-DF2, and RPBE has no dispersion, which can give a molecule a false barrier to landing. The model has only the film's own surface and buries free carbon only where a quantity says so, so it can miss the decomposition that ends a real window. It assumes that by-products never return, so that an uphill cycle can run, that a dose of Si or B limits itself, and that just one layer of a compound film can react in a cycle, and mixes freely. It also assumes that H and a co-reactant's own species don't crowd the precursor's, though in DFT's layers they do. Many windows rest on that, so a note gives rev-vdW-DF2's value with shared crowding where it differs. Each cycle has its own list of steps, whose choice can change a carbon-bearing precursor's growth hundreds of times, and decide whether there is any. A full layer can jam, since a step's products need their whole size in it, which can give a false lack of growth. Growth can be very sensitive to those sizes: making one residue 7% smaller cut one cycle's a hundredfold, and giving fragments that differ only in H their own sizes, in place of one, moved some onsets by over 200 K, in several functionals alike. Growth counts as the film's where it's near its composition, the precursor doesn't go on depositing with its residues, and no one foreign solid stays favoured, with over one atom a nm² of its foreign elements on the face, through all the doses (in unlimited growth, the precursor's) of the last cycle, or of most of the last ones where they swing. One usually is after some dose, so a real film may be impure. Growth doesn't count as self-limited where a longer dose of the precursor, or of a co-reactant with Al or Zn, was found to raise the deposit steeply, to several layers. All four functionals put every checked deposition from a halide, a carbonyl or RuO4 too far uphill, by about half of its enthalpy's mean size, so a lack of growth, or etching, may be false even where they agree. This model missed our pass mark against published processes (70% of each outcome right, and temperatures within 50 K, better than guessing their median and 75% in order). So did an earlier version, whose cases guided its changes. It ran at its own doses, on flat faces, and is fitted to no case, but wasn't built blind to any. Growth counted, self-limited or not, at any temperature that the paper tried, unless one foreign solid stayed favoured. The figures are rev-vdW-DF2's. Its new cases are too few for a pass. Of 6 processes that grew the metal, it grew it in 3, but all of those are just old cases with one more dose. In 6 that grew an oxide or a nitride, it grew no metal, but nothing else either. For 7 precursors, its temperatures of decomposition were a mean 219 K from the published ones (42% of the absolute temperature; +162 K with its sign), or 120 K (23%; +40 K) if their carbon can become graphite, against 85 K for guessing their median. Many of the published ones are only upper bounds, and one is disputed. On the old cases, which are no test of the changes, it grew the metal in 19 of the 24 that did (RPBE in 4, and rev-vdW-DF2 in 2 if every adsorbate crowds every other), and wrongly in 3 of the 11 that didn't. It was off by 78 K (16%; +58 K) in 18 lowest reported temperatures of growth, against 47 K for guessing, and by 267 K (50%; +255 K) in 8 of decomposition, or 126 K (24%; +37 K) with graphite, against 86 K. Temperatures outside 50 to 650 °C count as those ends, and without graphite 9 of the 15 precursors didn't decompose below 650 °C. Most of the processes that grew the metal burn the ligands of Ru, Rh or Ir, and none confirms the model's growth from a chloride, or of a silicide or an aluminide. The model also missed our pass mark on published processes for Co, Cu, Ni, Pt, W and four nitrides, with no silicide or aluminide among them. They were listed beforehand, but the model was then changed after runs on closely related cycles, and a few weren't calculated. In rev-vdW-DF2 it grew the metal in 13 of 15 that did (7 if every adsorbate crowds every other, and 4 in RPBE), though two of those were only a Cu precursor's own decomposition. The count stayed at 13 until more of nitrogen's steps were added, which made it 14, but that came after these results had been seen, so the gain is no test. It grew the metal in just 2 of 12 more that had been set aside as poorer tests. It grew a conducting nitride in 2 of 10 that did, and only from 450 °C. Of 28 that gave an oxide, another nitride or nothing, it wrongly grew the conductor in 11 (4 with that crowding), and nothing in 14. With O₂ or O₃ as the only co-reactant, all 12 processes of Co, Cu, Ni and W really gave oxides, but it gave the metal in 7. It was off by a mean 122 K (23% of the absolute temperature; +89 K with its sign) in 11 lowest reported temperatures of growth, most of all on the nitrides, against 79 K for guessing their median. In 11 temperatures of decomposition, many only bounds and none on Cu or Ni, it was off by 264 K (51%; +264 K), or 135 K (26%; +84 K) with graphite, against 66 K. Those figures count as 650 °C the 2 that didn't grow below that, and the 7 that didn't decompose (1 with graphite)."], "members": [{"member": "Ir(100)", "note": "No temperature can be given in rev-vdW-DF2, r²SCAN+rVV10, optB88-vdW and RPBE. The precursor's carbon has no sink in the model's main runs, so any that stays shuts the face, and limits the growth by assumption. A lack of deposition by the precursor alone, or a window's upper end, is therefore no sign that it's stable. In the other limit, if its carbon can also become graphite with no barrier, which may be too easy, the precursor alone first goes on depositing at 150 °C in rev-vdW-DF2. Only bare C atoms and chains become graphite, so any other fragments can jam the face, and delay that by over 100 K."}, {"member": "Ir(111)", "note": "No temperature can be given in RPBE. With shared crowding, 623 K. As the precursor lands, a ligand already lets go of much of its hold on the metal, so its binding includes that, and its first barriers aren't those of the whole molecule. Whether a search finds such a form is partly chance, and can make similar precursors' binding differ by over 2 eV. The precursor's carbon has no sink in the model's main runs, so any that stays shuts the face, and limits the growth by assumption. A lack of deposition by the precursor alone, or a window's upper end, is therefore no sign that it's stable. In the other limit, if its carbon can also become graphite with no barrier, which may be too easy, the precursor alone first goes on depositing at 200 °C in rev-vdW-DF2. Only bare C atoms and chains become graphite, so any other fragments can jam the face, and delay that by over 100 K.", "rev-vdW-DF2": 673.0, "r²SCAN+rVV10": 573.0, "optB88-vdW": 648.0}, {"member": "Ir(211)", "note": "Perhaps lower in rev-vdW-DF2, r²SCAN+rVV10 and optB88-vdW. In the model all sites are alike, and each fragment and top has the best place that was found, so on this face every site can act as the step's edge, and the terraces have no paths of their own. As the precursor lands, a ligand already lets go of much of its hold on the metal, so its binding includes that, and its first barriers aren't those of the whole molecule. Whether a search finds such a form is partly chance, and can make similar precursors' binding differ by over 2 eV. The precursor's carbon has no sink in the model's main runs, so any that stays shuts the face, and limits the growth by assumption. A lack of deposition by the precursor alone, or a window's upper end, is therefore no sign that it's stable. In the other limit, if its carbon can also become graphite with no barrier, which may be too easy, the precursor alone first goes on depositing at 50 °C in rev-vdW-DF2. Only bare C atoms and chains become graphite, so any other fragments can jam the face, and delay that by over 100 K.", "rev-vdW-DF2": 323.0, "r²SCAN+rVV10": 323.0, "optB88-vdW": 323.0, "RPBE": 523.0}], "agreement": {"margin": 25.0, "all methods but RPBE": {"on_each_member's_sign": {"agree": 2, "disagree": 0}, "on_each_pair's_order": {"agree": 1, "disagree": 0}}, "all methods": {"on_each_member's_sign": {"agree": 2, "disagree": 0}, "on_each_pair's_order": {"agree": 1, "disagree": 0}}, "r²SCAN+rVV10 against rev-vdW-DF2": {"on_each_member's_sign": {"agree": 2, "disagree": 0}, "on_each_pair's_order": {"agree": 1, "disagree": 0}, "mean_difference": -50.0, "mean_absolute_difference_as_percent_of_the_mean_size": 10.0, "mean_absolute_difference_in_changes_between_members_as_percent_of_their_mean_size": 28.6}, "optB88-vdW against rev-vdW-DF2": {"on_each_member's_sign": {"agree": 2, "disagree": 0}, "on_each_pair's_order": {"agree": 1, "disagree": 0}, "mean_difference": -12.5, "mean_absolute_difference_as_percent_of_the_mean_size": 2.5, "mean_absolute_difference_in_changes_between_members_as_percent_of_their_mean_size": 7.1}}}, {"quantity": "the lowest temperature at which one dose of the precursor by itself leaves a C atom a nm² in broken ligands, in K", "methods_and_checks": ["Our own mean-field simulations of thermal ALD on one face of the film, every 25 °C from 50 to 650 °C, with rate constants from plane-wave DFT: rev-vdW-DF2's structures and vibrations, and each functional's single points. Doses are 10 Pa of the precursor for 2 s and 100 Pa of each co-reactant for 10 s. optB88-vdW is close kin to rev-vdW-DF2, and RPBE has no dispersion, which can give a molecule a false barrier to landing. The model has only the film's own surface and buries free carbon only where a quantity says so, so it can miss the decomposition that ends a real window. It assumes that by-products never return, so that an uphill cycle can run, that a dose of Si or B limits itself, and that just one layer of a compound film can react in a cycle, and mixes freely. It also assumes that H and a co-reactant's own species don't crowd the precursor's, though in DFT's layers they do. Many windows rest on that, so a note gives rev-vdW-DF2's value with shared crowding where it differs. Each cycle has its own list of steps, whose choice can change a carbon-bearing precursor's growth hundreds of times, and decide whether there is any. A full layer can jam, since a step's products need their whole size in it, which can give a false lack of growth. Growth can be very sensitive to those sizes: making one residue 7% smaller cut one cycle's a hundredfold, and giving fragments that differ only in H their own sizes, in place of one, moved some onsets by over 200 K, in several functionals alike. Growth counts as the film's where it's near its composition, the precursor doesn't go on depositing with its residues, and no one foreign solid stays favoured, with over one atom a nm² of its foreign elements on the face, through all the doses (in unlimited growth, the precursor's) of the last cycle, or of most of the last ones where they swing. One usually is after some dose, so a real film may be impure. Growth doesn't count as self-limited where a longer dose of the precursor, or of a co-reactant with Al or Zn, was found to raise the deposit steeply, to several layers. All four functionals put every checked deposition from a halide, a carbonyl or RuO4 too far uphill, by about half of its enthalpy's mean size, so a lack of growth, or etching, may be false even where they agree. This model missed our pass mark against published processes (70% of each outcome right, and temperatures within 50 K, better than guessing their median and 75% in order). So did an earlier version, whose cases guided its changes. It ran at its own doses, on flat faces, and is fitted to no case, but wasn't built blind to any. Growth counted, self-limited or not, at any temperature that the paper tried, unless one foreign solid stayed favoured. The figures are rev-vdW-DF2's. Its new cases are too few for a pass. Of 6 processes that grew the metal, it grew it in 3, but all of those are just old cases with one more dose. In 6 that grew an oxide or a nitride, it grew no metal, but nothing else either. For 7 precursors, its temperatures of decomposition were a mean 219 K from the published ones (42% of the absolute temperature; +162 K with its sign), or 120 K (23%; +40 K) if their carbon can become graphite, against 85 K for guessing their median. Many of the published ones are only upper bounds, and one is disputed. On the old cases, which are no test of the changes, it grew the metal in 19 of the 24 that did (RPBE in 4, and rev-vdW-DF2 in 2 if every adsorbate crowds every other), and wrongly in 3 of the 11 that didn't. It was off by 78 K (16%; +58 K) in 18 lowest reported temperatures of growth, against 47 K for guessing, and by 267 K (50%; +255 K) in 8 of decomposition, or 126 K (24%; +37 K) with graphite, against 86 K. Temperatures outside 50 to 650 °C count as those ends, and without graphite 9 of the 15 precursors didn't decompose below 650 °C. Most of the processes that grew the metal burn the ligands of Ru, Rh or Ir, and none confirms the model's growth from a chloride, or of a silicide or an aluminide. The model also missed our pass mark on published processes for Co, Cu, Ni, Pt, W and four nitrides, with no silicide or aluminide among them. They were listed beforehand, but the model was then changed after runs on closely related cycles, and a few weren't calculated. In rev-vdW-DF2 it grew the metal in 13 of 15 that did (7 if every adsorbate crowds every other, and 4 in RPBE), though two of those were only a Cu precursor's own decomposition. The count stayed at 13 until more of nitrogen's steps were added, which made it 14, but that came after these results had been seen, so the gain is no test. It grew the metal in just 2 of 12 more that had been set aside as poorer tests. It grew a conducting nitride in 2 of 10 that did, and only from 450 °C. Of 28 that gave an oxide, another nitride or nothing, it wrongly grew the conductor in 11 (4 with that crowding), and nothing in 14. With O₂ or O₃ as the only co-reactant, all 12 processes of Co, Cu, Ni and W really gave oxides, but it gave the metal in 7. It was off by a mean 122 K (23% of the absolute temperature; +89 K with its sign) in 11 lowest reported temperatures of growth, most of all on the nitrides, against 79 K for guessing their median. In 11 temperatures of decomposition, many only bounds and none on Cu or Ni, it was off by 264 K (51%; +264 K), or 135 K (26%; +84 K) with graphite, against 66 K. Those figures count as 650 °C the 2 that didn't grow below that, and the 7 that didn't decompose (1 with graphite)."], "members": [{"member": "Ir(100)", "note": "Perhaps lower in rev-vdW-DF2, r²SCAN+rVV10 and optB88-vdW. The precursor's carbon has no sink in the model's main runs, so any that stays shuts the face, and limits the growth by assumption. A lack of deposition by the precursor alone, or a window's upper end, is therefore no sign that it's stable. In the other limit, if its carbon can also become graphite with no barrier, which may be too easy, the precursor alone first goes on depositing at 150 °C in rev-vdW-DF2. Only bare C atoms and chains become graphite, so any other fragments can jam the face, and delay that by over 100 K.", "rev-vdW-DF2": 323.0, "r²SCAN+rVV10": 323.0, "optB88-vdW": 323.0, "RPBE": 698.0}, {"member": "Ir(111)", "note": "None up to 923 K in RPBE. Perhaps lower in rev-vdW-DF2, r²SCAN+rVV10 and optB88-vdW. As the precursor lands, a ligand already lets go of much of its hold on the metal, so its binding includes that, and its first barriers aren't those of the whole molecule. Whether a search finds such a form is partly chance, and can make similar precursors' binding differ by over 2 eV. The precursor's carbon has no sink in the model's main runs, so any that stays shuts the face, and limits the growth by assumption. A lack of deposition by the precursor alone, or a window's upper end, is therefore no sign that it's stable. In the other limit, if its carbon can also become graphite with no barrier, which may be too easy, the precursor alone first goes on depositing at 200 °C in rev-vdW-DF2. Only bare C atoms and chains become graphite, so any other fragments can jam the face, and delay that by over 100 K.", "rev-vdW-DF2": 323.0, "r²SCAN+rVV10": 323.0, "optB88-vdW": 323.0}, {"member": "Ir(211)", "note": "Perhaps lower in rev-vdW-DF2, r²SCAN+rVV10, optB88-vdW and RPBE. In the model all sites are alike, and each fragment and top has the best place that was found, so on this face every site can act as the step's edge, and the terraces have no paths of their own. As the precursor lands, a ligand already lets go of much of its hold on the metal, so its binding includes that, and its first barriers aren't those of the whole molecule. Whether a search finds such a form is partly chance, and can make similar precursors' binding differ by over 2 eV. The precursor's carbon has no sink in the model's main runs, so any that stays shuts the face, and limits the growth by assumption. A lack of deposition by the precursor alone, or a window's upper end, is therefore no sign that it's stable. In the other limit, if its carbon can also become graphite with no barrier, which may be too easy, the precursor alone first goes on depositing at 50 °C in rev-vdW-DF2. Only bare C atoms and chains become graphite, so any other fragments can jam the face, and delay that by over 100 K.", "rev-vdW-DF2": 323.0, "r²SCAN+rVV10": 323.0, "optB88-vdW": 323.0, "RPBE": 323.0}], "agreement": {"margin": 25.0, "all methods but RPBE": {"on_each_member's_sign": {"agree": 3, "disagree": 0}, "on_each_pair's_order": {"agree": 0, "disagree": 0, "too_close_to_tell": 3}}, "all methods": {"on_each_member's_sign": {"agree": 3, "disagree": 0}, "on_each_pair's_order": {"agree": 0, "disagree": 0, "too_close_to_tell": 3}}, "r²SCAN+rVV10 against rev-vdW-DF2": {"on_each_member's_sign": {"agree": 3, "disagree": 0}, "on_each_pair's_order": {"agree": 0, "disagree": 0, "too_close_to_tell": 3}, "mean_difference": 0.0, "mean_absolute_difference_as_percent_of_the_mean_size": 0.0, "mean_absolute_difference_in_changes_between_members_as_percent_of_their_mean_size": null}, "optB88-vdW against rev-vdW-DF2": {"on_each_member's_sign": {"agree": 3, "disagree": 0}, "on_each_pair's_order": {"agree": 0, "disagree": 0, "too_close_to_tell": 3}, "mean_difference": 0.0, "mean_absolute_difference_as_percent_of_the_mean_size": 0.0, "mean_absolute_difference_in_changes_between_members_as_percent_of_their_mean_size": null}, "RPBE against rev-vdW-DF2": {"on_each_member's_sign": {"agree": 2, "disagree": 0}, "on_each_pair's_order": {"agree": 0, "disagree": 0, "too_close_to_tell": 1}, "mean_difference": 188.0, "mean_absolute_difference_as_percent_of_the_mean_size": 58.0, "mean_absolute_difference_in_changes_between_members_as_percent_of_their_mean_size": null}}}, {"quantity": "the lowest temperature at which the precursor by itself goes on depositing if its carbon can also become graphite with no barrier, in K", "methods_and_checks": ["Our own mean-field simulations of thermal ALD on one face of the film, every 25 °C from 50 to 650 °C, with rate constants from plane-wave DFT: rev-vdW-DF2's structures and vibrations, and each functional's single points. Doses are 10 Pa of the precursor for 2 s and 100 Pa of each co-reactant for 10 s. optB88-vdW is close kin to rev-vdW-DF2, and RPBE has no dispersion, which can give a molecule a false barrier to landing. The model has only the film's own surface and buries free carbon only where a quantity says so, so it can miss the decomposition that ends a real window. It assumes that by-products never return, so that an uphill cycle can run, that a dose of Si or B limits itself, and that just one layer of a compound film can react in a cycle, and mixes freely. It also assumes that H and a co-reactant's own species don't crowd the precursor's, though in DFT's layers they do. Many windows rest on that, so a note gives rev-vdW-DF2's value with shared crowding where it differs. Each cycle has its own list of steps, whose choice can change a carbon-bearing precursor's growth hundreds of times, and decide whether there is any. A full layer can jam, since a step's products need their whole size in it, which can give a false lack of growth. Growth can be very sensitive to those sizes: making one residue 7% smaller cut one cycle's a hundredfold, and giving fragments that differ only in H their own sizes, in place of one, moved some onsets by over 200 K, in several functionals alike. Growth counts as the film's where it's near its composition, the precursor doesn't go on depositing with its residues, and no one foreign solid stays favoured, with over one atom a nm² of its foreign elements on the face, through all the doses (in unlimited growth, the precursor's) of the last cycle, or of most of the last ones where they swing. One usually is after some dose, so a real film may be impure. Growth doesn't count as self-limited where a longer dose of the precursor, or of a co-reactant with Al or Zn, was found to raise the deposit steeply, to several layers. All four functionals put every checked deposition from a halide, a carbonyl or RuO4 too far uphill, by about half of its enthalpy's mean size, so a lack of growth, or etching, may be false even where they agree. This model missed our pass mark against published processes (70% of each outcome right, and temperatures within 50 K, better than guessing their median and 75% in order). So did an earlier version, whose cases guided its changes. It ran at its own doses, on flat faces, and is fitted to no case, but wasn't built blind to any. Growth counted, self-limited or not, at any temperature that the paper tried, unless one foreign solid stayed favoured. The figures are rev-vdW-DF2's. Its new cases are too few for a pass. Of 6 processes that grew the metal, it grew it in 3, but all of those are just old cases with one more dose. In 6 that grew an oxide or a nitride, it grew no metal, but nothing else either. For 7 precursors, its temperatures of decomposition were a mean 219 K from the published ones (42% of the absolute temperature; +162 K with its sign), or 120 K (23%; +40 K) if their carbon can become graphite, against 85 K for guessing their median. Many of the published ones are only upper bounds, and one is disputed. On the old cases, which are no test of the changes, it grew the metal in 19 of the 24 that did (RPBE in 4, and rev-vdW-DF2 in 2 if every adsorbate crowds every other), and wrongly in 3 of the 11 that didn't. It was off by 78 K (16%; +58 K) in 18 lowest reported temperatures of growth, against 47 K for guessing, and by 267 K (50%; +255 K) in 8 of decomposition, or 126 K (24%; +37 K) with graphite, against 86 K. Temperatures outside 50 to 650 °C count as those ends, and without graphite 9 of the 15 precursors didn't decompose below 650 °C. Most of the processes that grew the metal burn the ligands of Ru, Rh or Ir, and none confirms the model's growth from a chloride, or of a silicide or an aluminide. The model also missed our pass mark on published processes for Co, Cu, Ni, Pt, W and four nitrides, with no silicide or aluminide among them. They were listed beforehand, but the model was then changed after runs on closely related cycles, and a few weren't calculated. In rev-vdW-DF2 it grew the metal in 13 of 15 that did (7 if every adsorbate crowds every other, and 4 in RPBE), though two of those were only a Cu precursor's own decomposition. The count stayed at 13 until more of nitrogen's steps were added, which made it 14, but that came after these results had been seen, so the gain is no test. It grew the metal in just 2 of 12 more that had been set aside as poorer tests. It grew a conducting nitride in 2 of 10 that did, and only from 450 °C. Of 28 that gave an oxide, another nitride or nothing, it wrongly grew the conductor in 11 (4 with that crowding), and nothing in 14. With O₂ or O₃ as the only co-reactant, all 12 processes of Co, Cu, Ni and W really gave oxides, but it gave the metal in 7. It was off by a mean 122 K (23% of the absolute temperature; +89 K with its sign) in 11 lowest reported temperatures of growth, most of all on the nitrides, against 79 K for guessing their median. In 11 temperatures of decomposition, many only bounds and none on Cu or Ni, it was off by 264 K (51%; +264 K), or 135 K (26%; +84 K) with graphite, against 66 K. Those figures count as 650 °C the 2 that didn't grow below that, and the 7 that didn't decompose (1 with graphite)."], "members": [{"member": "Ir(100)", "note": "No temperature can be given in RPBE. With shared crowding, 473 K. The precursor's carbon has no sink in the model's main runs, so any that stays shuts the face, and limits the growth by assumption. A lack of deposition by the precursor alone, or a window's upper end, is therefore no sign that it's stable. In the other limit, if its carbon can also become graphite with no barrier, which may be too easy, the precursor alone first goes on depositing at 150 °C in rev-vdW-DF2. Only bare C atoms and chains become graphite, so any other fragments can jam the face, and delay that by over 100 K.", "rev-vdW-DF2": 423.0, "r²SCAN+rVV10": 448.0, "optB88-vdW": 423.0}, {"member": "Ir(111)", "note": "No temperature can be given in RPBE. As the precursor lands, a ligand already lets go of much of its hold on the metal, so its binding includes that, and its first barriers aren't those of the whole molecule. Whether a search finds such a form is partly chance, and can make similar precursors' binding differ by over 2 eV. The precursor's carbon has no sink in the model's main runs, so any that stays shuts the face, and limits the growth by assumption. A lack of deposition by the precursor alone, or a window's upper end, is therefore no sign that it's stable. In the other limit, if its carbon can also become graphite with no barrier, which may be too easy, the precursor alone first goes on depositing at 200 °C in rev-vdW-DF2. Only bare C atoms and chains become graphite, so any other fragments can jam the face, and delay that by over 100 K.", "rev-vdW-DF2": 473.0, "r²SCAN+rVV10": 523.0, "optB88-vdW": 473.0}, {"member": "Ir(211)", "note": "Perhaps lower in rev-vdW-DF2, r²SCAN+rVV10 and optB88-vdW. In the model all sites are alike, and each fragment and top has the best place that was found, so on this face every site can act as the step's edge, and the terraces have no paths of their own. As the precursor lands, a ligand already lets go of much of its hold on the metal, so its binding includes that, and its first barriers aren't those of the whole molecule. Whether a search finds such a form is partly chance, and can make similar precursors' binding differ by over 2 eV. The precursor's carbon has no sink in the model's main runs, so any that stays shuts the face, and limits the growth by assumption. A lack of deposition by the precursor alone, or a window's upper end, is therefore no sign that it's stable. In the other limit, if its carbon can also become graphite with no barrier, which may be too easy, the precursor alone first goes on depositing at 50 °C in rev-vdW-DF2. Only bare C atoms and chains become graphite, so any other fragments can jam the face, and delay that by over 100 K.", "rev-vdW-DF2": 323.0, "r²SCAN+rVV10": 323.0, "optB88-vdW": 323.0, "RPBE": 523.0}], "agreement": {"margin": 25.0, "all methods but RPBE": {"on_each_member's_sign": {"agree": 3, "disagree": 0}, "on_each_pair's_order": {"agree": 3, "disagree": 0}}, "all methods": {"on_each_member's_sign": {"agree": 3, "disagree": 0}, "on_each_pair's_order": {"agree": 3, "disagree": 0}}, "r²SCAN+rVV10 against rev-vdW-DF2": {"on_each_member's_sign": {"agree": 3, "disagree": 0}, "on_each_pair's_order": {"agree": 3, "disagree": 0}, "mean_difference": 25.0, "mean_absolute_difference_as_percent_of_the_mean_size": 6.2, "mean_absolute_difference_in_changes_between_members_as_percent_of_their_mean_size": 33.3}, "optB88-vdW against rev-vdW-DF2": {"on_each_member's_sign": {"agree": 3, "disagree": 0}, "on_each_pair's_order": {"agree": 3, "disagree": 0}, "mean_difference": 0.0, "mean_absolute_difference_as_percent_of_the_mean_size": 0.0, "mean_absolute_difference_in_changes_between_members_as_percent_of_their_mean_size": 0.0}}}, {"quantity": "the width of the film's window of self-limited growth up to 400 °C, in K (25 for each temperature in it)", "methods_and_checks": ["Our own mean-field simulations of thermal ALD on one face of the film, every 25 °C from 50 to 650 °C, with rate constants from plane-wave DFT: rev-vdW-DF2's structures and vibrations, and each functional's single points. Doses are 10 Pa of the precursor for 2 s and 100 Pa of each co-reactant for 10 s. optB88-vdW is close kin to rev-vdW-DF2, and RPBE has no dispersion, which can give a molecule a false barrier to landing. The model has only the film's own surface and buries free carbon only where a quantity says so, so it can miss the decomposition that ends a real window. It assumes that by-products never return, so that an uphill cycle can run, that a dose of Si or B limits itself, and that just one layer of a compound film can react in a cycle, and mixes freely. It also assumes that H and a co-reactant's own species don't crowd the precursor's, though in DFT's layers they do. Many windows rest on that, so a note gives rev-vdW-DF2's value with shared crowding where it differs. Each cycle has its own list of steps, whose choice can change a carbon-bearing precursor's growth hundreds of times, and decide whether there is any. A full layer can jam, since a step's products need their whole size in it, which can give a false lack of growth. Growth can be very sensitive to those sizes: making one residue 7% smaller cut one cycle's a hundredfold, and giving fragments that differ only in H their own sizes, in place of one, moved some onsets by over 200 K, in several functionals alike. Growth counts as the film's where it's near its composition, the precursor doesn't go on depositing with its residues, and no one foreign solid stays favoured, with over one atom a nm² of its foreign elements on the face, through all the doses (in unlimited growth, the precursor's) of the last cycle, or of most of the last ones where they swing. One usually is after some dose, so a real film may be impure. Growth doesn't count as self-limited where a longer dose of the precursor, or of a co-reactant with Al or Zn, was found to raise the deposit steeply, to several layers. All four functionals put every checked deposition from a halide, a carbonyl or RuO4 too far uphill, by about half of its enthalpy's mean size, so a lack of growth, or etching, may be false even where they agree. This model missed our pass mark against published processes (70% of each outcome right, and temperatures within 50 K, better than guessing their median and 75% in order). So did an earlier version, whose cases guided its changes. It ran at its own doses, on flat faces, and is fitted to no case, but wasn't built blind to any. Growth counted, self-limited or not, at any temperature that the paper tried, unless one foreign solid stayed favoured. The figures are rev-vdW-DF2's. Its new cases are too few for a pass. Of 6 processes that grew the metal, it grew it in 3, but all of those are just old cases with one more dose. In 6 that grew an oxide or a nitride, it grew no metal, but nothing else either. For 7 precursors, its temperatures of decomposition were a mean 219 K from the published ones (42% of the absolute temperature; +162 K with its sign), or 120 K (23%; +40 K) if their carbon can become graphite, against 85 K for guessing their median. Many of the published ones are only upper bounds, and one is disputed. On the old cases, which are no test of the changes, it grew the metal in 19 of the 24 that did (RPBE in 4, and rev-vdW-DF2 in 2 if every adsorbate crowds every other), and wrongly in 3 of the 11 that didn't. It was off by 78 K (16%; +58 K) in 18 lowest reported temperatures of growth, against 47 K for guessing, and by 267 K (50%; +255 K) in 8 of decomposition, or 126 K (24%; +37 K) with graphite, against 86 K. Temperatures outside 50 to 650 °C count as those ends, and without graphite 9 of the 15 precursors didn't decompose below 650 °C. Most of the processes that grew the metal burn the ligands of Ru, Rh or Ir, and none confirms the model's growth from a chloride, or of a silicide or an aluminide. The model also missed our pass mark on published processes for Co, Cu, Ni, Pt, W and four nitrides, with no silicide or aluminide among them. They were listed beforehand, but the model was then changed after runs on closely related cycles, and a few weren't calculated. In rev-vdW-DF2 it grew the metal in 13 of 15 that did (7 if every adsorbate crowds every other, and 4 in RPBE), though two of those were only a Cu precursor's own decomposition. The count stayed at 13 until more of nitrogen's steps were added, which made it 14, but that came after these results had been seen, so the gain is no test. It grew the metal in just 2 of 12 more that had been set aside as poorer tests. It grew a conducting nitride in 2 of 10 that did, and only from 450 °C. Of 28 that gave an oxide, another nitride or nothing, it wrongly grew the conductor in 11 (4 with that crowding), and nothing in 14. With O₂ or O₃ as the only co-reactant, all 12 processes of Co, Cu, Ni and W really gave oxides, but it gave the metal in 7. It was off by a mean 122 K (23% of the absolute temperature; +89 K with its sign) in 11 lowest reported temperatures of growth, most of all on the nitrides, against 79 K for guessing their median. In 11 temperatures of decomposition, many only bounds and none on Cu or Ni, it was off by 264 K (51%; +264 K), or 135 K (26%; +84 K) with graphite, against 66 K. Those figures count as 650 °C the 2 that didn't grow below that, and the 7 that didn't decompose (1 with graphite)."], "members": [{"member": "Ir(100)", "note": "With shared crowding, 200 K. The precursor's own deposition leaves 75 K of rev-vdW-DF2's window if its carbon can also become graphite with no barrier. At 225 °C rev-vdW-DF2 favours solid C after Ir(CH2CHCH2)3, by 1.26 eV an atom; and IrO2 after O3, by 0.49 eV an atom. The model keeps such atoms on top, for another dose to remove, so a real film may be less pure, or that solid. The precursor's carbon has no sink in the model's main runs, so any that stays shuts the face, and limits the growth by assumption. A lack of deposition by the precursor alone, or a window's upper end, is therefore no sign that it's stable. In the other limit, if its carbon can also become graphite with no barrier, which may be too easy, the precursor alone first goes on depositing at 150 °C in rev-vdW-DF2. Only bare C atoms and chains become graphite, so any other fragments can jam the face, and delay that by over 100 K. IrO2 or IrO3 leaves as fast as its vapour pressure in the model allows at 325 to 650 °C in rev-vdW-DF2; 500 to 650 °C in r²SCAN+rVV10; 350 to 650 °C in optB88-vdW. That rate is an upper bound, and the pressure can be several powers of ten off, so any etching, onset or end of growth there is unsure. At 100 °C in rev-vdW-DF2; 100 °C in r²SCAN+rVV10 the cycles don't settle, but swing, and their mean is given. Such swings need the model's uniform layer, and may not be real. Up to 400 °C the film is etched as IrO3 in only some functionals (375 to 400 °C in rev-vdW-DF2; 400 °C in optB88-vdW; 50 to 400 °C in RPBE), so that may be their error. At 50 °C that gas's vapour pressure is about 1e-21 Pa in rev-vdW-DF2, 1e-30 Pa in r²SCAN+rVV10, 1e-22 Pa in optB88-vdW and 1e2 Pa in RPBE.", "r²SCAN+rVV10": 325.0, "RPBE": 0.0}, {"member": "Ir(111)", "note": "With shared crowding, 175 K. The precursor's own deposition leaves 75 K of rev-vdW-DF2's window if its carbon can also become graphite with no barrier. At 250 °C rev-vdW-DF2 favours solid C after Ir(CH2CHCH2)3, by 1.07 eV an atom; and IrO2 after O3, by 1.05 eV an atom. The model keeps such atoms on top, for another dose to remove, so a real film may be less pure, or that solid. As the precursor lands, a ligand already lets go of much of its hold on the metal, so its binding includes that, and its first barriers aren't those of the whole molecule. Whether a search finds such a form is partly chance, and can make similar precursors' binding differ by over 2 eV. The precursor's carbon has no sink in the model's main runs, so any that stays shuts the face, and limits the growth by assumption. A lack of deposition by the precursor alone, or a window's upper end, is therefore no sign that it's stable. In the other limit, if its carbon can also become graphite with no barrier, which may be too easy, the precursor alone first goes on depositing at 200 °C in rev-vdW-DF2. Only bare C atoms and chains become graphite, so any other fragments can jam the face, and delay that by over 100 K. IrO2 or IrO3 leaves as fast as its vapour pressure in the model allows at 325 to 350 and 425 to 650 °C in rev-vdW-DF2; 500 to 650 °C in r²SCAN+rVV10; 325 to 650 °C in optB88-vdW. That rate is an upper bound, and the pressure can be several powers of ten off, so any etching, onset or end of growth there is unsure. Up to 400 °C the film is etched as IrO3 in only some functionals (400 °C in rev-vdW-DF2; 400 °C in optB88-vdW; 50 to 400 °C in RPBE), so that may be their error. At 50 °C that gas's vapour pressure is about 1e-21 Pa in rev-vdW-DF2, 1e-30 Pa in r²SCAN+rVV10, 1e-22 Pa in optB88-vdW and 1e2 Pa in RPBE.", "r²SCAN+rVV10": 225.0, "optB88-vdW": 250.0, "RPBE": 0.0}, {"member": "Ir(211)", "note": "With shared crowding, 0 K. The precursor's own deposition leaves 0 K of rev-vdW-DF2's window if its carbon can also become graphite with no barrier. At 300 °C rev-vdW-DF2 favours solid C after Ir(CH2CHCH2)3, by 1.25 eV an atom; and IrO2 after O3, by 1.06 eV an atom. The model keeps such atoms on top, for another dose to remove, so a real film may be less pure, or that solid. In the model all sites are alike, and each fragment and top has the best place that was found, so on this face every site can act as the step's edge, and the terraces have no paths of their own. As the precursor lands, a ligand already lets go of much of its hold on the metal, so its binding includes that, and its first barriers aren't those of the whole molecule. Whether a search finds such a form is partly chance, and can make similar precursors' binding differ by over 2 eV. The precursor's carbon has no sink in the model's main runs, so any that stays shuts the face, and limits the growth by assumption. A lack of deposition by the precursor alone, or a window's upper end, is therefore no sign that it's stable. In the other limit, if its carbon can also become graphite with no barrier, which may be too easy, the precursor alone first goes on depositing at 50 °C in rev-vdW-DF2. Only bare C atoms and chains become graphite, so any other fragments can jam the face, and delay that by over 100 K. IrO2 or IrO3 leaves as fast as its vapour pressure in the model allows at 325 and 400 to 650 °C in rev-vdW-DF2; 500 to 650 °C in r²SCAN+rVV10; 325 to 650 °C in optB88-vdW; 75 °C in RPBE. That rate is an upper bound, and the pressure can be several powers of ten off, so any etching, onset or end of growth there is unsure. Growth counts as self-limited at 300 °C in rev-vdW-DF2; 350 °C in r²SCAN+rVV10; 300 °C in optB88-vdW, though it's unlimited at a lower temperature. Only thresholds tell the two apart, so it may still rise in step with the dose. Up to 400 °C the film is etched as IrO3 in only some functionals (50 to 400 °C in RPBE), so that may be their error. At 50 °C that gas's vapour pressure is about 1e-21 Pa in rev-vdW-DF2, 1e-30 Pa in r²SCAN+rVV10, 1e-22 Pa in optB88-vdW and 1e2 Pa in RPBE.", "rev-vdW-DF2": 25.0, "r²SCAN+rVV10": 25.0, "optB88-vdW": 25.0, "RPBE": 0.0}]}]}